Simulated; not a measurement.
{"formula": "Au2Ga2Al", "space_group": "P6_3/mmc", "property": "plasma frequency and Fermi velocity", "method": {"name": "r²SCAN", "program": "The DFT code and BoltzTraP2 26.3.1", "known_error": "In our tests on 28 metals, its plasma frequencies missed the measured ones by 13% in the median and were mostly too high, most of all in the magnets Fe and FeSn, at 1.7 and 2.6 times the measured."}, "notes": ["BoltzTraP2 interpolated the bands from 224 irreducible k-points. The sums over the Fermi surface are at 300 K, without spin–orbit coupling. The plasma frequency is Drude's, unscreened. All electrons are taken to have one mean free path λ, which isn't calculated. Correlations that make electrons heavier are left out."], "structure": {"cell": {"a": 4.069, "c": 12.923}, "sites": [["Au", "4f", "1/3", "2/3", 0.1445], ["Ga", "4f", "1/3", "2/3", 0.5601], ["Al", "2b", 0, 0, 0.25]], "relaxed_in": "r²SCAN", "starting_structure": "a guess, made by putting other elements into another crystal's structure, and relaxing or resizing it with learned potentials"}, "values": {"plasma_frequency_eV": 6.89, "rms_fermi_velocity_1e5_m_per_s": 11.5, "resistivity_times_mean_free_path_1e-16_ohm_m2": 12.1, "lowest_plasma_frequency_eV": 4.86, "highest_plasma_frequency_eV": 7.7, "resistivity_times_mean_free_path_along_best_axis_1e-16_ohm_m2": 9.75, "resistivity_times_mean_free_path_along_worst_axis_1e-16_ohm_m2": 23.9}, "ground_state": {"method": "r²SCAN", "program": "dft", "energy_above_hull_meV_per_atom": 23, "magnetic_order": "none"}, "notes_on_the_results": {"notes": ["The plasma frequency is 7.70 eV in the ab plane and 4.86 along c, with a root mean square of 6.89. On their own k-mesh, these sums have 0.26 states per eV and atom at the Fermi level.", "The resistivity times λ is 9.75 × 10⁻¹⁶ Ω m² in the ab plane and 23.9 along c, with a harmonic mean of 12.1."]}, "run_times": {"this_property": ["r²SCAN single point with band energies, 2 runs (10 atoms, 300 k-points): 17 s (bands at 57 k-points) and 21 s (bands at 90 k-points) on 4 vCPUs (AMD EPYC).", "r²SCAN single point with band energies, 3 runs (10 atoms, 300 k-points): from 8 s (bands at 224 k-points) to 15 s (bands at 320 k-points) on 16 vCPUs (AMD EPYC), summing to 36 s.", "BoltzTraP2, band interpolation and Boltzmann transport, 3 runs (10 atoms, 8 bands): from 14 s (57 irreducible k-points) to 14 s (224 irreducible k-points) on 4 vCPUs (AMD EPYC), summing to 42 s.", "Together these used 15 vCPU-minutes."]}}